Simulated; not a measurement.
{"title": "N dissolved in MoSi₂, between its sites and at its vacancies", "series": ["Light impurities in MoSi₂, at Mo vacancies", "Light impurities in MoSi₂, at Si vacancies", "Light impurities in MoSi₂, between the sites", "N in silicides, at vacancies", "N in silicides, between the sites"], "method": "Plane-wave PAW DFT in VASP 6.6.1, in a neutral periodic cell of the ideal crystal, of fixed size, with no spin–orbit coupling. The supercells have no spin, though PBEsol tested the guest's main structures for a moment. The learned potentials PET-OMat-S 1.0 and PET-MAD-S 1.6 proposed structures and shaped the optimiser's steps, and give none of the values. r²SCAN relaxed them with quicker settings: a coarse 2×2×2 k-mesh, a smearing of 0.2 eV, a cutoff of 400 eV, and softer PAW datasets, some with fewer semicore shells. Those also gave the guest's force constants, by central differences with the host held still. Its final energies are single points at 500 eV, with the recommended or harder datasets, on a 4×4×4 mesh in the coarse mesh's density (Harris's energy), extrapolated from a smearing of 0.1 eV to none. For those each structure was given any symmetry that it had within 0.1 Å, and stretched to those datasets' lattice, which was relaxed at 800 eV. r²SCAN+rVV10, PBEsol and RPBE gave single points at those structures on the coarse mesh, stretched to each one's own lattice (for r²SCAN+rVV10 only to first order, by the pressure), and take r²SCAN's correction for the mesh and its force constants. Each relaxed its own gases and elements.", "search": "Each potential relaxed the guest from starts all over the crystal and within 2.8 Å of each vacancy, and shook the lowest forms. Forms with a neighbour of another element in the vacancy, and the guest at that neighbour's site, were also sought. r²SCAN screened the unlike low ones by single points, and relaxed the likeliest. A lower form can be missed, and the guest meets no other defect or guest. Twenty random cases were searched again, harder and from another seed but with the same potentials. They gave no lower interstitial, and one trap that was 0.04 eV lower. ", "definitions": "A solution energy is that of putting one guest atom in the crystal, in the lowest form found, and is positive where that costs energy. It's static unless it has the zero-point energies, of the guest and the gas alone. At a vacancy the guest may take the empty site or lie beside it, and the removed atom joins its own pure element (body-centred cubic Mo; diamond-cubic Si), so those energies are lower in a crystal that is poor in that element, and the sites are not for one equilibrium. A binding energy is that gained when an interstitial guest meets a vacancy that is already there. A solubility is the guests per host atom in equilibrium with 1 bar of each named gas, for an ideal gas and guests that don't meet. Above about −2 it only says how far the guest's activity must fall for the solution to be dilute, and any compound that the guest forms with the host would cap it. Values at a temperature count the guest's own harmonic vibrations and its equivalent places, but not the host's vibrations, expansion, melting or changes of phase, which can be worth a decade or two. A relaxation volume is the defect's swelling of the crystal at a fixed shape: the rise in the cell's pressure times its volume, over the bulk modulus for an even scaling of the perfect crystal. A free crystal's can differ much where the crystal is anisotropic or its atoms shift under pressure, and a small one even in sign. The strain energy is roughly what the even swelling would release, and hasn't been taken off.", "known_errors": "We found no sound measurement for this sort of guest and host, so these values are unchecked. In tests, a still finer mesh moved solution and binding energies by up to 0.07 eV (6%) in eight cases, harder datasets at 600 eV by up to 0.04 eV (1%) in six, and a self-consistent density moved five solution energies by up to 0.03 eV (1%). Seventeen metals' vacancies were within 3% of a second program's. The fine mesh's own correction can be 0.6 eV (20 to 60%), so the other methods, which borrow it, aren't wholly independent. The cell's size wasn't tested. Relaxation volumes come from the coarse mesh, and were up to 12% off for five interstitials, and probably about 20% for copper's vacancy, though one doubtful test gave 50%.", "doubts": ["Some of these results are doubtful; see the notes after them."], "host": {"name": "MoSi₂", "structure": "tetragonal MoSi₂ type", "space_group": "I4/mmm (139)", "r²SCAN lattice constants, Å": [3.204, 3.204, 7.823], "r²SCAN bulk modulus, under a uniform stretch with no relaxation, GPa": 222, "supercell": "192 sites, about 15 Å or more from their images", "formation energy, eV per atom": {"r²SCAN": -0.46, "r²SCAN+rVV10": -0.49, "PBEsol": -0.6, "RPBE": -0.47}, "r²SCAN mean Bader charges, e": {"Mo": 0.13, "Si": -0.07}}, "forms": {"as an interstitial": {"solution energy, eV": {"from N₂ gas": {"static": {"r²SCAN": 3.08, "r²SCAN+rVV10": 2.98, "PBEsol": 2.61, "RPBE": 3.15}, "with zero-point energies": {"r²SCAN": 3.12, "r²SCAN+rVV10": 3.02, "PBEsol": 2.65, "RPBE": 3.19}}, "from NH₃, leaving H₂": {"static": {"r²SCAN": 4.08, "r²SCAN+rVV10": 3.98, "PBEsol": 3.84, "RPBE": 3.97}, "with zero-point energies": {"r²SCAN": 3.67, "r²SCAN+rVV10": 3.57, "PBEsol": 3.44, "RPBE": 3.58}}}, "agreement": "r²SCAN, r²SCAN+rVV10, PBEsol and RPBE put the static solution energy from N₂ gas from 2.61 to 3.15 eV, a spread of 18% of r²SCAN's value.", "log₁₀ of the solubility in this form": {"under N₂": {"100 °C": {"r²SCAN": -46.3, "r²SCAN+rVV10": -44.9, "PBEsol": -39.9, "RPBE": -47.3}, "400 °C": {"r²SCAN": -27.7, "r²SCAN+rVV10": -26.9, "PBEsol": -24.1, "RPBE": -28.2}, "800 °C": {"r²SCAN": -19.0, "r²SCAN+rVV10": -18.5, "PBEsol": -16.8, "RPBE": -19.3}}, "under NH₃ and H₂": {"100 °C": {"r²SCAN": -49.6, "r²SCAN+rVV10": -48.2, "PBEsol": -46.4, "RPBE": -48.3}, "400 °C": {"r²SCAN": -26.9, "r²SCAN+rVV10": -26.2, "PBEsol": -25.2, "RPBE": -26.3}, "800 °C": {"r²SCAN": -16.2, "r²SCAN+rVV10": -15.8, "PBEsol": -15.2, "RPBE": -15.8}}}, "r²SCAN's lowest form": {"form": "The guest lies 1.65 Å from the nearest site, which is one of Si.", "guest's nearest atoms' distances, Å": {"Si": [1.75, 1.75], "Mo": [2.05, 2.05]}, "guest's Bader charge, e": -2.09, "guest's Bader volume, Å³": 10.0, "quanta of the guest's vibrations, meV": [60, 75, 96], "relaxation volume, Å³": 10.1, "strain energy of the fixed cell, eV": 0.03, "atoms around the guest (x y z from it, Å)": "Si 0.00 1.69 -0.47; Si 0.00 -1.69 -0.47; Mo -1.78 0.00 1.01; Mo 1.78 0.00 1.01; Si 1.72 0.00 -1.80; Si -1.72 0.00 -1.80; Si 0.00 -1.58 2.25; Si 0.00 1.58 2.25; Mo 0.00 -1.60 -3.00; Mo 0.00 1.60 -3.00"}}, "at the Mo vacancy": {"lone vacancy's formation energy, eV": {"r²SCAN": 4.01, "r²SCAN+rVV10": 4.09, "PBEsol": 3.86, "RPBE": 3.62}, "solution energy, with the making of the vacancy, eV": {"from N₂ gas": {"static": {"r²SCAN": 4.41, "r²SCAN+rVV10": 4.36, "PBEsol": 4.16, "RPBE": 4.5}, "with zero-point energies": {"r²SCAN": 4.44, "r²SCAN+rVV10": 4.38, "PBEsol": 4.19, "RPBE": 4.53}}, "from NH₃, leaving H₂": {"static": {"r²SCAN": 5.4, "r²SCAN+rVV10": 5.35, "PBEsol": 5.39, "RPBE": 5.32}, "with zero-point energies": {"r²SCAN": 4.99, "r²SCAN+rVV10": 4.94, "PBEsol": 4.98, "RPBE": 4.92}}}, "binding energy, eV": {"static": {"r²SCAN": 2.68, "r²SCAN+rVV10": 2.71, "PBEsol": 2.31, "RPBE": 2.27}, "with zero-point energies": {"r²SCAN": 2.69, "r²SCAN+rVV10": 2.72, "PBEsol": 2.33, "RPBE": 2.28}}, "agreement": "r²SCAN, r²SCAN+rVV10, PBEsol and RPBE put the static binding energy from 2.27 to 2.71 eV, a spread of 16% of r²SCAN's value.", "log₁₀ of the vacancies per host atom that would trap half of the guests": {"100 °C": {"r²SCAN": -37.2, "r²SCAN+rVV10": -37.6, "PBEsol": -32.2, "RPBE": -31.7}, "400 °C": {"r²SCAN": -21.0, "r²SCAN+rVV10": -21.3, "PBEsol": -18.3, "RPBE": -18.0}, "800 °C": {"r²SCAN": -13.5, "r²SCAN+rVV10": -13.7, "PBEsol": -11.8, "RPBE": -11.6}}, "in r²SCAN": {"form": "The guest lies 1.24 Å from the nearest site, which is one of Mo. Site with no atom of its own within 0.7 Å: Mo (1.2 Å from the guest).", "guest's nearest atoms' distances, Å": {"Si": [1.73, 1.88, 1.94, 1.94]}, "guest's Bader charge, e": -2.38, "guest's Bader volume, Å³": 12.6, "quanta of the guest's vibrations, meV": [58, 60, 84], "relaxation volume, Å³": 0.5, "strain energy of the fixed cell, eV": 0.0, "atoms around the guest (x y z from it, Å)": "Si 0.18 -0.18 1.71; Si -1.33 1.33 0.02; Si -1.19 -1.53 -0.06; Si 1.53 1.19 -0.06; Si 1.86 -1.86 0.05; Si -1.40 1.40 -2.50; Si -3.00 -0.17 1.38; Si 0.17 3.00 1.38; Mo -3.06 -0.17 -1.24; Mo 0.17 3.06 -1.24; Si -1.41 -1.75 -2.50; Si 1.75 1.41 -2.50; Mo -1.45 1.45 2.75; Si 1.71 -1.71 -2.47"}}, "at the Si vacancy": {"lone vacancy's formation energy, eV": {"r²SCAN": 2.37, "r²SCAN+rVV10": 2.5, "PBEsol": 2.59, "RPBE": 2.14}, "solution energy, with the making of the vacancy, eV": {"from N₂ gas": {"static": {"r²SCAN": 3.23, "r²SCAN+rVV10": 3.19, "PBEsol": 3.27, "RPBE": 3.49}, "with zero-point energies": {"r²SCAN": 3.24, "r²SCAN+rVV10": 3.2, "PBEsol": 3.28, "RPBE": 3.51}}, "from NH₃, leaving H₂": {"static": {"r²SCAN": 4.22, "r²SCAN+rVV10": 4.19, "PBEsol": 4.5, "RPBE": 4.31}, "with zero-point energies": {"r²SCAN": 3.79, "r²SCAN+rVV10": 3.76, "PBEsol": 4.08, "RPBE": 3.9}}}, "binding energy, eV": {"static": {"r²SCAN": 2.22, "r²SCAN+rVV10": 2.29, "PBEsol": 1.93, "RPBE": 1.8}, "with zero-point energies": {"r²SCAN": 2.25, "r²SCAN+rVV10": 2.31, "PBEsol": 1.96, "RPBE": 1.82}}, "agreement": "r²SCAN, r²SCAN+rVV10, PBEsol and RPBE put the static binding energy from 1.80 to 2.29 eV, a spread of 22% of r²SCAN's value.", "log₁₀ of the vacancies per host atom that would trap half of the guests": {"100 °C": {"r²SCAN": -30.3, "r²SCAN+rVV10": -31.2, "PBEsol": -26.4, "RPBE": -24.6}, "400 °C": {"r²SCAN": -16.9, "r²SCAN+rVV10": -17.4, "PBEsol": -14.7, "RPBE": -13.7}, "800 °C": {"r²SCAN": -10.7, "r²SCAN+rVV10": -11.0, "PBEsol": -9.3, "RPBE": -8.7}}, "in r²SCAN": {"form": "The guest lies 1.02 Å from the nearest site, which is one of Si. Site with no atom of its own within 0.7 Å: Si (1.0 Å from the guest).", "guest's nearest atoms' distances, Å": {"Si": [1.75], "Mo": [2.26, 2.26, 2.26, 2.26]}, "guest's Bader charge, e": -1.73, "guest's Bader volume, Å³": 11.3, "quanta of the guest's vibrations, meV": [55, 55, 67], "relaxation volume, Å³": -0.9, "strain energy of the fixed cell, eV": 0.0, "atoms around the guest (x y z from it, Å)": "Si 0.00 0.00 -1.75; Mo 1.58 -1.58 -0.27; Mo -1.58 -1.58 -0.27; Mo 1.58 1.58 -0.27; Mo -1.58 1.58 -0.27; Si -1.51 1.51 2.34; Si 1.51 -1.51 2.34; Si -1.51 -1.51 2.34; Si 1.51 1.51 2.34; Si -3.19 0.00 1.05; Si 0.00 3.19 1.05; Si 3.19 0.00 1.05; Si 0.00 -3.19 1.05"}}}, "notes_on_the_results": {"doubts": ["Vacancies' energies converge slowly with the cell's size in MoSi₂ and WSi₂. "]}, "run_times": ["a perfect crystal, relaxed in r²SCAN in VASP, 4 runs (1 to 3 atoms): 74 to 603 s each on 32 vCPUs (AMD EPYC, Intel Xeon).", "a perfect crystal, relaxed in PBEsol in VASP, 3 runs (1 to 3 atoms): 35 to 330 s each on 32 vCPUs (AMD EPYC).", "a perfect crystal, relaxed in RPBE in VASP, 3 runs (1 to 3 atoms): 33 to 336 s each on 32 vCPUs (AMD EPYC, Intel Xeon).", "a perfect crystal, relaxed in r²SCAN+rVV10 in VASP, 3 runs (1 to 3 atoms): 50 to 656 s each on 32 vCPUs (AMD EPYC).", "a reference gas, relaxed in r²SCAN in VASP, with its vibrations, 3 runs (2 to 4 atoms): 197 to 542 s each on 16 vCPUs (AMD EPYC).", "a reference gas, relaxed in PBEsol in VASP, with its vibrations, 3 runs (2 to 4 atoms): 131 to 211 s each on 16 vCPUs (AMD EPYC).", "a reference gas, relaxed in RPBE in VASP, with its vibrations, 3 runs (2 to 4 atoms): 90 to 210 s each on 16 vCPUs (AMD EPYC).", "a reference gas, relaxed in r²SCAN+rVV10 in VASP, with its vibrations, 3 runs (2 to 4 atoms): 550 to 1,448 s each on 16 vCPUs (AMD EPYC).", "single points in r²SCAN and r²SCAN+rVV10 in VASP, with Bader charges by critic2, and r²SCAN's levels on the fine mesh, 11 runs (191 to 193 atoms): 5,905 to 11,691 s each on 32 vCPUs (AMD EPYC, Intel Xeon).", "a PBEsol single point in VASP, on the coarse mesh, 11 runs (191 to 193 atoms): 1,450 to 3,281 s each on 16 vCPUs (AMD EPYC, Intel Xeon).", "a RPBE single point in VASP, on the coarse mesh, 11 runs (191 to 193 atoms): 1,769 to 3,554 s each on 16 vCPUs (AMD EPYC, Intel Xeon).", "a search for forms and paths with the learned potential PET-OMat-S 1.0, which only proposes structures (193 atoms): 1,694 s on 8 vCPUs (AMD EPYC).", "a search for forms and paths with the learned potential PET-MAD-S 1.6, which only proposes structures (193 atoms): 3,863 s on 8 vCPUs (AMD EPYC).", "the choice of the next runs, with any further paths from the learned potential PET-OMat-S 1.0, 18 runs: 2 to 744 s each on 4 vCPUs (AMD EPYC, Intel Xeon).", "a r²SCAN single point in VASP, to screen a proposed structure, 96 runs (191 to 193 atoms): 1,100 to 4,820 s each on 16 vCPUs (AMD EPYC, Intel Xeon).", "a r²SCAN relaxation in VASP, with the guest's force constants, 7 runs (192 to 193 atoms): 5,228 to 10,134 s each on 32 vCPUs (AMD EPYC, Intel Xeon).", "a r²SCAN search for a saddle in VASP, with the guest's force constants and a descent to its ends, 11 runs (193 atoms): 2,445 to 29,801 s each on 32 vCPUs (AMD EPYC, Intel Xeon).", "a r²SCAN search for a saddle in VASP, from an elastic band, with the guest's force constants and a descent to its ends, 3 runs (193 atoms): 17,101 to 42,725 s each on 32 vCPUs (AMD EPYC, Intel Xeon).", "PBEsol single points in VASP, with and without spin, 4 runs (192 to 193 atoms): 3,446 to 5,328 s each on 16 vCPUs (AMD EPYC, Intel Xeon).", "a search for single sites' forms with the learned potential PET-MAD-S 1.6, which only proposes structures, 2 runs (191 atoms): 573 to 1,244 s each on 4 vCPUs (AMD EPYC).", "a search for single sites' forms with the learned potential PET-OMat-S 1.0, which only proposes structures, 2 runs (191 atoms): 472 to 857 s each on 4 vCPUs (AMD EPYC).", "a r²SCAN relaxation in VASP, 2 runs (191 atoms): 2,771 to 3,642 s each on 32 vCPUs (Intel Xeon).", "a search for the guest's forms at a vacancy with the learned potential PET-OMat-S 1.0, which only proposes structures, 4 runs (192 atoms): 281 to 309 s each on 8 vCPUs (AMD EPYC).", "a search for the guest's forms at a vacancy with the learned potential PET-MAD-S 1.6, which only proposes structures, 2 runs (192 atoms): 335 to 370 s each on 8 vCPUs (AMD EPYC)."]}